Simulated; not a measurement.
{"series": "Diffusion of F as an interstitial along grain boundaries of CoAl (CsCl type)", "what_changes": "the boundary", "about": "These values are gathered from the members' own records, and the series may have further members that aren't given here. A pair of members is compared in the methods that have both. The methods disagree on it if two put it in opposite orders, each by more than any stated margin, and it's otherwise too close to tell if one is within that margin. Signs are counted likewise. A percentage is null where the mean size is within the margin. Agreement between methods doesn't show that they're right.", "quantities": [{"quantity": "migration barrier in the easiest direction, in eV", "methods_and_checks": ["Each migration barrier counts from the lowest state in its own cell, so a boundary that binds the mover can have a higher one than the crystal and still carry more. A migration barrier leaves out the cost of forming the defect. Antisites weren't sought beside a guest, while one of the host's own defects stands for any small group that was found with that atom less or more. Too few measurements could be compared to pass or fail our migration barriers in conducting compounds. The mean error of r²SCAN was 1.56 eV for 3 loosely measured activation energies of guests in films of TiN (205% of their size, with all of ours too high). Such measurements disagree widely, and a film may have open gaps between its grains."], "members": [{"member": "Σ3 (112)[1-10] symmetric tilt boundary"}, {"member": "Σ5 (310)[001] symmetric tilt boundary"}, {"member": "Σ9 (221)[1-10] symmetric tilt boundary"}]}, {"quantity": "segregation energy of the lowest state, in eV (negative where it's bound)", "methods_and_checks": ["Each migration barrier counts from the lowest state in its own cell, so a boundary that binds the mover can have a higher one than the crystal and still carry more. A migration barrier leaves out the cost of forming the defect. Antisites weren't sought beside a guest, while one of the host's own defects stands for any small group that was found with that atom less or more. Too few measurements could be compared to pass or fail our migration barriers in conducting compounds. The mean error of r²SCAN was 1.56 eV for 3 loosely measured activation energies of guests in films of TiN (205% of their size, with all of ours too high). Such measurements disagree widely, and a film may have open gaps between its grains."], "members": [{"member": "Σ3 (112)[1-10] symmetric tilt boundary"}, {"member": "Σ5 (310)[001] symmetric tilt boundary"}, {"member": "Σ9 (221)[1-10] symmetric tilt boundary"}]}, {"quantity": "migration barrier in the easiest direction less the perfect crystal's, in eV", "methods_and_checks": ["Each migration barrier counts from the lowest state in its own cell, so a boundary that binds the mover can have a higher one than the crystal and still carry more. A migration barrier leaves out the cost of forming the defect. Antisites weren't sought beside a guest, while one of the host's own defects stands for any small group that was found with that atom less or more. Too few measurements could be compared to pass or fail our migration barriers in conducting compounds. The mean error of r²SCAN was 1.56 eV for 3 loosely measured activation energies of guests in films of TiN (205% of their size, with all of ours too high). Such measurements disagree widely, and a film may have open gaps between its grains."], "members": [{"member": "Σ3 (112)[1-10] symmetric tilt boundary"}, {"member": "Σ5 (310)[001] symmetric tilt boundary"}, {"member": "Σ9 (221)[1-10] symmetric tilt boundary"}]}, {"quantity": "activation energy of that mover's dilute flux in the easiest direction less the perfect crystal's, in eV (with the segregation energy counted)", "methods_and_checks": ["Each migration barrier counts from the lowest state in its own cell, so a boundary that binds the mover can have a higher one than the crystal and still carry more. A migration barrier leaves out the cost of forming the defect. Antisites weren't sought beside a guest, while one of the host's own defects stands for any small group that was found with that atom less or more. Too few measurements could be compared to pass or fail our migration barriers in conducting compounds. The mean error of r²SCAN was 1.56 eV for 3 loosely measured activation energies of guests in films of TiN (205% of their size, with all of ours too high). Such measurements disagree widely, and a film may have open gaps between its grains."], "members": [{"member": "Σ3 (112)[1-10] symmetric tilt boundary"}, {"member": "Σ5 (310)[001] symmetric tilt boundary"}, {"member": "Σ9 (221)[1-10] symmetric tilt boundary"}]}]}